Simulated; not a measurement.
{"material": "Pm-3m MgAu(110) on P-4m2 AlInP₂(112) [zincblende (110)]", "family": "metals on semiconductors and insulators", "design": {"substrate": "AlInP2", "film": "MgAu", "fit": 1}, "method": "One abrupt interface between two stoichiometric slabs in vacuum, at 0 K, with the film strained to the substrate. Indices are on the axes of each space group's standard setting. Each crystal was relaxed beforehand in r²SCAN+rVV10 in VASP. The learned potential PET-MAD ranked its faces and endings, and with D3 chose the arrangement, and but for magnetic metals and some other magnets set the film's thinning and inner displacements and each slab's far face, which DFT holds as they are. r²SCAN+rVV10 in our DFT code (PAW, 480 eV, dipole correction) relaxed up to 6 Å on each side of the interface, and the same atoms of each slab alone, for up to three pairs of endings. The values are those of the pair with the highest work of separation less the cost of its two cuts, which is the potential's less what the bare slabs gain in DFT. Band edges are those of the unstrained bulk crystals in HSE06, plus any spin–orbit shift from r²SCAN in VASP, lined up by the atoms' potentials in each slab's middle, and followed to the interface along any field there.", "check_against_measurements": {"summary": "The barriers were compared with published measurements on 249 pairs, whatever face was measured and with a pair's two barriers related by its measured gap, and were 0.45 eV off for electrons and 0.53 for holes (root mean square), with the largest misses on wide gaps. Their differences between two substrates under one metal beat predicting none, though for electrons only narrowly without the gaps of over 5 eV, but those between two metals on one substrate didn't: they were 0.44 eV off against 0.38, though 70% of those measured at 0.2 eV or more had the right sign. The works were compared with those of 62 pairs, mostly from liquid drops on ceramics or glass and then raised by 28% (the median by which the solid metals' calculated surface energies exceed their liquids' measured surface tensions), and were 0.76 J/m² too high on average, most of all on nitrides, SiC and diamond, and their differences were worse than predicting none (1.04 against 0.54 J/m²). The dipole is unchecked. Where two metals' barriers were calculated to differ by 0.65 eV or more, the measured difference was typically a third of that, so a ranking of metals is the calculation's, and may not hold in real contacts. The 25 electron barriers that were calculated at 0.6 eV or less, with 1.5 eV or more for holes, were 0.5 eV too low on average. About a fifth of the library was added after this comparison: most of its magnets, ordered alloys and semimetals, every crystal of over 24 atoms, and those with Pr, Nd or a noble gas. Eleven electron barriers with those metals, seven of them Cr's, were then 0.77 eV off, or 0.43 without Cr on BN, which was 2.2 eV too low. Three more were stopped unfinished.", "properties": {"electron barrier": {"bar": "missed, with an error in a change of substrate of 0.63 eV, against a bar of 0.40 and 1.31 for predicting no change", "least_change_taken_as_resolved": "0.65 eV"}, "hole barrier": {"bar": "missed, with an error in a change of substrate of 0.80 eV, against a bar of 0.40 and 1.71 for predicting no change", "least_change_taken_as_resolved": "0.8 eV"}}, "failed": {"a barrier's change between two metals on one substrate": "an error of 0.44 eV, against a bar of 0.40 and 0.38 for predicting no change", "work of separation": "an error in a change of 1.04 J/m², against a bar of 0.45 and 0.54 for predicting no change"}}, "known_limit": "Against measurements of liquid metals on crystals with a gap, this method's works of separation did worse than predicting no change. They are those of ideal, clean faces, and can be many times the measured ones, above all on diamond, SiC and nitrides.", "warnings": ["AlInP₂ is a small ordered cell, which stands for a crystal whose mixed atoms are usually disordered. Its gap and band edges may differ from a random one's by a few tenths of an eV.", "Nothing tests how far the two crystals would react in time, or whether this interface could be grown. Other faces, endings or oxygen contents can give very different values."], "substrate": {"formula": "AlInP2", "space_group": "P-4m2", "lattice_lengths_A": [4.0, 4.0, 5.688], "face": "(112)", "cells_in_the_ending": 1, "outer_planes_before_relaxing": "AlInP₂, AlInP₂ at 2.1 Å", "on_the_relaxed_bare_face": "each element's outermost atom lies at a depth of 0.0 Å for P, 0.7 Å for In and 0.7 Å for Al", "hse06_gap_eV": 2.19, "r2scan_rvv10_gap_without_spin_orbit_coupling_eV": 1.84, "spin_orbit_coupling_included": true, "bare_ionisation_energy_eV": 5.84, "bare_electron_affinity_eV": 3.65}, "film": {"formula": "MgAu", "space_group": "Pm-3m", "lattice_lengths_A": [3.253, 3.253, 3.253], "face": "(110)", "cells_in_the_ending": 1, "outer_planes_before_relaxing": "MgAu, MgAu at 2.3 Å", "on_the_relaxed_bare_face": "each element's outermost atom lies at a depth of 0.0 Å for Mg and 0.2 Å for Au", "note": "The lattice lengths are the unstrained crystal's, and the bare levels the strained film's.", "bare_work_function_eV": 4.14}, "fit": "3 cells of MgAu(110) on 1 of AlInP₂(112), with [1-11] along [1-10], in 45.4 Å² and 66 atoms; the film is strained by +0.7% and +0.4% in the plane and −0.2% along its normal", "values": {"electron_barrier_eV": 0.95, "hole_barrier_eV": 1.24, "work_of_separation_J_per_m2": 1.35, "shortest_distance_across_A": 2.5, "interface_dipole_eV": -0.46}, "standard_errors": {}, "definitions": {"electron_barrier_eV": "The substrate's conduction edge less the Fermi level.", "hole_barrier_eV": "The Fermi level less the substrate's valence edge.", "work_of_separation_J_per_m2": "The energy to part the interface into two relaxed slabs, with the film still strained.", "shortest_distance_across_A": "The shortest distance between an atom of the substrate and one of the film.", "interface_dipole_eV": "How far joining raises the film's levels against the substrate's, from where a common vacuum level puts them."}, "search": ["the learned potential PET-MAD, with D3's dispersion, relaxed 32 placings, and has a work of separation of 1.51 J/m² for this one", "AlInP₂ ends, before relaxing and in one cell of its face, in AlInP₂, AlInP₂ at 2.1 Å", "MgAu ends, before relaxing and in one cell of its face, in MgAu, MgAu at 2.3 Å", "AlInP₂'s indices are on its ordered cell's axes, and its (112) is the (110) face of its parent zincblende"], "other_endings": [], "bonding": "shortest distance across 2.50 Å (Au–P, the film's atom first); contacts within 1.17 times their covalent radii and 0.7 Å of both atoms' shortest: Au–P 2.2 per nm² at 2.50 Å, Au–Al 2.2 per nm² at 2.56 Å, Mg–P 6.6 per nm² at 2.68–2.82 Å, Au–In 2.2 per nm² at 2.74 Å, Mg–In 4.4 per nm² at 2.89–3.19 Å", "structure": {"cell_A": [[5.656, 0.0, 0.0], [0.0, 8.022, 0.0], [0.0, 0.0, 40.96]], "symbols": "P In Al P P In Al P P In Al P P In Al P P In Al P P In Al P P In Al P P In Al P P In Al P Mg Au Mg Au Mg Au Mg Au Mg Au Mg Au Mg Au Mg Au Mg Au Mg Au Mg Au Mg Au Mg Au Mg Au Mg Au", "substrate_atoms": 36, "positions_from_the_learned_potential_A": [[4.18, 5.84, 6.57], [5.26, 7.99, 7.25], [5.23, 3.91, 7.3], [3.98, 2.04, 6.73], [1.39, 3.85, 8.77], [2.83, 5.94, 8.75], [2.82, 1.95, 8.8], [1.42, 0.02, 8.97], [4.22, 1.86, 10.75], [5.63, 3.96, 10.89], [5.64, 7.96, 10.88], [4.2, 6.05, 10.92], [1.41, 7.88, 12.77], [2.83, 1.95, 12.86], [2.83, 5.96, 12.86], [1.41, 4.05, 12.95], [4.24, 5.88, 14.78], [5.66, 7.98, 14.87], [-0.0, 3.97, 14.87], [4.24, 2.05, 14.96], [1.41, 3.89, 16.78], [2.83, 5.98, 16.87], [2.83, 1.97, 16.87], [1.41, 0.06, 16.96], [4.22, 1.9, 18.81], [0.03, 3.96, 18.89], [5.61, 8.0, 18.83], [4.27, 6.05, 18.96], [1.42, 7.9, 20.69], [2.85, 1.96, 20.95], [2.81, 6.0, 20.83], [1.42, 4.07, 21.03], [4.01, 5.97, 22.85], [0.26, 7.85, 22.88], [5.49, 4.11, 22.82], [4.35, 2.0, 23.02], [4.41, 7.4, 34.39], [1.58, 7.4, 34.23], [0.64, 6.06, 32.04], [5.35, 0.71, 32.04], [4.41, 7.4, 29.76], [1.58, 7.4, 29.76], [0.62, 6.08, 27.56], [5.3, 0.74, 27.47], [4.25, 7.41, 25.2], [1.45, 7.45, 25.31], [0.64, 2.05, 34.39], [3.47, 2.05, 34.23], [2.52, 0.72, 32.04], [1.58, 3.39, 32.04], [0.64, 2.05, 29.76], [3.47, 2.05, 29.76], [2.5, 0.69, 27.52], [1.72, 3.38, 27.39], [0.56, 2.07, 25.16], [3.3, 2.06, 25.27], [2.52, 4.73, 34.39], [5.35, 4.73, 34.23], [4.41, 3.39, 32.04], [3.46, 6.06, 32.04], [2.52, 4.72, 29.76], [5.35, 4.72, 29.76], [4.48, 3.4, 27.47], [3.4, 5.97, 27.27], [2.63, 4.77, 24.82], [5.62, 4.74, 25.3]], "relaxed_positions_A": [[4.18, 5.84, 6.57], [5.26, 7.99, 7.25], [5.23, 3.91, 7.3], [3.98, 2.04, 6.73], [1.39, 3.85, 8.77], [2.83, 5.94, 8.75], [2.82, 1.95, 8.8], [1.42, 0.02, 8.97], [4.22, 1.86, 10.75], [5.63, 3.96, 10.89], [5.64, 7.96, 10.88], [4.2, 6.05, 10.92], [1.41, 7.88, 12.77], [2.83, 1.95, 12.86], [2.83, 5.96, 12.86], [1.41, 4.05, 12.95], [4.24, 5.88, 14.78], [5.66, 7.98, 14.87], [0.0, 3.97, 14.87], [4.24, 2.05, 14.96], [1.41, 3.89, 16.78], [2.83, 5.98, 16.87], [2.83, 1.97, 16.87], [1.41, 0.06, 16.96], [4.22, 1.9, 18.81], [0.03, 3.95, 18.9], [5.62, 8.01, 18.85], [4.27, 6.05, 18.96], [1.43, 7.91, 20.7], [2.86, 1.97, 20.97], [2.81, 6.01, 20.84], [1.43, 4.08, 21.03], [4.03, 5.97, 22.85], [0.27, 7.84, 22.89], [5.54, 4.12, 22.86], [4.39, 2.02, 23.03], [4.39, 7.41, 34.45], [1.57, 7.4, 34.29], [0.62, 6.07, 32.11], [5.34, 0.72, 32.11], [4.4, 7.4, 29.82], [1.57, 7.4, 29.82], [0.59, 6.09, 27.62], [5.27, 0.74, 27.46], [4.2, 7.41, 25.17], [1.4, 7.41, 25.35], [0.62, 2.06, 34.45], [3.45, 2.06, 34.29], [2.51, 0.72, 32.11], [1.56, 3.39, 32.11], [0.62, 2.06, 29.82], [3.45, 2.06, 29.82], [2.48, 0.7, 27.56], [1.7, 3.4, 27.42], [0.6, 2.05, 25.15], [3.37, 2.08, 25.32], [2.51, 4.73, 34.45], [5.34, 4.73, 34.29], [4.39, 3.4, 32.11], [3.45, 6.07, 32.11], [2.51, 4.73, 29.82], [5.34, 4.73, 29.82], [4.47, 3.41, 27.52], [3.39, 6.0, 27.31], [2.68, 4.76, 24.82], [5.68, 4.71, 25.35]], "largest_force_eV_per_A": 0.013}, "run_times": ["structure search with the learned potential PET-MAD and D3 (66 atoms): 129 s on 16 vCPUs (Intel Xeon).", "r²SCAN+rVV10 potentials and edges of a bulk crystal in our DFT code (4 atoms): 5 s on 16 vCPUs (AMD EPYC).", "HSE06 band edges of a bulk crystal in our DFT code (4 atoms): 7 s on 16 vCPUs (AMD EPYC).", "r²SCAN+rVV10 relaxation of a slab in our DFT code, 3 runs (30 to 66 atoms): 26 to 144 s each on 16 vCPUs (AMD EPYC, Intel Xeon).", "r²SCAN+rVV10 single point of a slab in our DFT code, 3 runs (30 to 66 atoms): 41 to 102 s each on 16 vCPUs (AMD EPYC, Intel Xeon)."]}